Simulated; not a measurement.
{"material": "Pnna GeAsSe(001) on P-31m Li₂ZrF₆(20-21)", "family": "junctions of semiconductors and insulators", "design": {"substrate": "Li2ZrF6", "film": "GeAsSe", "fit": 1}, "method": "One abrupt interface between two stoichiometric slabs in vacuum, at 0 K, with the film strained to the substrate. Indices are on the axes of each space group's standard setting. Each crystal was relaxed beforehand in r²SCAN+rVV10 in VASP. The learned potential PET-MAD ranked its faces and endings, and with D3 chose the arrangement, and but for magnetic metals and some other magnets set the film's thinning and inner displacements and each slab's far face, which DFT holds as they are. r²SCAN+rVV10 in our DFT code (PAW, 480 eV, dipole correction) relaxed up to 6 Å on each side of the interface, and the same atoms of each slab alone, for up to three pairs of endings. The values are those of the pair with the highest work of separation less the cost of its two cuts, which is the potential's less what the bare slabs gain in DFT. Band edges are those of the unstrained bulk crystals in HSE06, plus any spin–orbit shift from r²SCAN in VASP, lined up by the atoms' potentials in each slab's middle, and followed to the interface along any field there.", "check_against_measurements": {"summary": "The valence offsets were compared with published measurements on 103 pairs, whatever face was measured, and the conduction offsets on 40, many of them derived from measured gaps. They were 0.91 and 0.93 eV off (root mean square). Half of the valence offsets were within 0.38 eV, but 19 missed by over 1 eV, and the worst by 3.9 eV. Sorted afterwards, those with a face that is said to be made neutral by a partly filled plane, or with a warning of a field, did no better than predicting no change, and those with a gap of over 6 eV were about 1.2 eV off. The work and the dipole are unchecked. About a fifth of the library was added after this comparison: most of its magnets, ordered alloys and semimetals, every crystal of over 24 atoms, and those with Pr, Nd or a noble gas.", "properties": {"valence offset": {"bar": "missed, with a mean error in a change of 0.92 eV, against a bar of 0.35 and 1.76 for predicting no change", "least_change_taken_as_resolved": "0.95 eV"}, "conduction offset": {"bar": "missed, with a mean error in a change of 0.70 eV, against a bar of 0.35 and 1.42 for predicting no change", "least_change_taken_as_resolved": "0.95 eV"}}}, "warnings": ["Nothing tests how far the two crystals would react in time, or whether this interface could be grown. Other faces, endings or oxygen contents can give very different values."], "substrate": {"formula": "Li2ZrF6", "space_group": "P-31m", "lattice_lengths_A": [4.905, 4.905, 4.611], "face": "(20-21)", "cells_in_the_ending": 1, "outer_planes_before_relaxing": "F, F₂ at 1.1 Å, Li at 1.5 Å, ZrF at 1.9 Å", "on_the_relaxed_bare_face": "each element's outermost atom lies at a depth of 0.0 Å for F, 1.5 Å for Li and 1.6 Å for Zr", "hse06_gap_eV": 8.98, "r2scan_rvv10_gap_without_spin_orbit_coupling_eV": 7.45, "spin_orbit_coupling_included": true, "bare_ionisation_energy_eV": 11.63, "bare_electron_affinity_eV": 2.64}, "film": {"formula": "GeAsSe", "space_group": "Pnna", "lattice_lengths_A": [5.091, 10.189, 11.843], "face": "(001)", "cells_in_the_ending": 1, "outer_planes_before_relaxing": "As₂Se₂, Ge₃ at 1.6 Å, Ge at 1.8 Å", "on_the_relaxed_bare_face": "each element's outermost atom lies at a depth of 0.0 Å for Se, 0.3 Å for As and 1.5 Å for Ge", "note": "The lattice lengths are the unstrained crystal's, and the bare levels the strained film's.", "hse06_gap_eV": 2.28, "r2scan_rvv10_gap_without_spin_orbit_coupling_eV": 1.83, "spin_orbit_coupling_included": true, "bare_ionisation_energy_eV": 5.97, "bare_electron_affinity_eV": 3.7}, "fit": "2 cells of GeAsSe(001) on 2 of Li₂ZrF₆(20-21), with [100] along [1-210], in 99.6 Å² and 276 atoms; the film is strained by −0.4% and −3.6% in the plane and +2.4% along its normal", "values": {"valence_offset_eV": 5.75, "conduction_offset_eV": -0.96, "work_of_separation_J_per_m2": 0.13, "shortest_distance_across_A": 2.86, "interface_dipole_eV": 0.09, "alignment": "straddling (type I), with the lower conduction edge in GeAsSe and the higher valence edge in GeAsSe"}, "standard_errors": {}, "definitions": {"valence_offset_eV": "The film's valence edge less the substrate's.", "conduction_offset_eV": "The film's conduction edge less the substrate's.", "work_of_separation_J_per_m2": "The energy to part the interface into two relaxed slabs, with the film still strained.", "shortest_distance_across_A": "The shortest distance between an atom of the substrate and one of the film.", "interface_dipole_eV": "How far joining raises the film's levels against the substrate's, from where a common vacuum level puts them."}, "search": ["the learned potential PET-MAD, with D3's dispersion, relaxed 32 placings, and has a work of separation of 0.20 J/m² for this one", "Li₂ZrF₆ ends, before relaxing and in one cell of its face, in F, F₂ at 1.1 Å, Li at 1.5 Å, ZrF at 1.9 Å", "GeAsSe ends, before relaxing and in one cell of its face, in As₂Se₂, Ge₃ at 1.6 Å, Ge at 1.8 Å"], "other_endings": [], "bonding": "shortest distance across 2.86 Å (As–F, the film's atom first); contacts within 1.17 times their covalent radii and 0.7 Å of both atoms' shortest: none", "structure": {"cell_A": [[4.905, 0.0, 0.0], [0.0, 20.305, 0.0], [0.0, 0.0, 60.48]], "symbols": "F F F Li Zr F Li F F F F Li F Zr F Li F F F F Li F Zr F Li F F F F Li F Zr F Li F F F F Li F Zr F Li F F F F Li F Zr F Li F F F F Li F Zr F Li F F F F Li F Zr F Li F F F F Li F Zr F Li F F F F Li F Zr Li F F F F F F Li Zr F Li F F F F Li F Zr F Li F F F F Li F Zr F Li F F F F Li F Zr F Li F F F F Li F Zr F Li F F F F Li F Zr F Li F F F F Li F Zr F Li F F F F Li F Zr F Li F F F F Li F Zr F Li F F F F Li F Zr Li F F F Se Se As As Ge Ge Ge Ge As As Se Se Se Se As As Ge Ge Ge Ge As As Se Se Se Se As As Ge Ge Ge Ge As As Se Se Se Se As As Ge Ge Ge Ge As As Se Se Se Se As As Ge Ge Ge Ge As As Se Se Se Se As As Ge Ge Ge Ge As As Se Se Se Se As As Ge Ge Ge Ge As As Se Se Se Se As As Ge Ge Ge Ge As As Se Se", "substrate_atoms": 180, "positions_from_the_learned_potential_A": [[3.27, 9.66, 7.93], [1.3, 7.78, 8.84], [3.27, 0.54, 9.18], [4.77, 6.81, 9.49], [2.28, 9.38, 9.53], [3.38, 5.54, 9.82], [2.28, 1.68, 10.15], [3.89, 8.28, 10.23], [0.67, 0.93, 10.44], [1.66, 3.46, 10.69], [0.84, 6.21, 11.05], [0.04, 2.39, 11.44], [1.55, 8.88, 11.44], [2.47, 5.14, 11.55], [3.23, 1.49, 11.79], [4.87, 7.9, 11.91], [4.09, 4.01, 12.05], [3.26, 6.78, 12.4], [4.06, 9.46, 12.79], [0.82, 2.03, 13.1], [2.41, 8.42, 13.16], [1.65, 4.62, 13.34], [2.46, 0.94, 13.59], [0.79, 7.4, 13.7], [0.0, 3.66, 13.88], [1.64, 10.02, 14.06], [3.27, 2.62, 14.36], [4.09, 5.24, 14.71], [3.27, 7.99, 15.0], [2.45, 4.23, 15.18], [1.63, 0.46, 15.36], [0.0, 6.91, 15.5], [0.82, 3.21, 15.64], [2.45, 9.6, 15.82], [1.64, 5.83, 16.0], [0.82, 8.59, 16.29], [4.09, 1.05, 16.64], [3.27, 3.81, 16.93], [2.45, 0.04, 17.11], [4.09, 6.43, 17.28], [0.0, 2.73, 17.43], [3.27, 9.18, 17.57], [2.45, 5.41, 17.75], [1.64, 1.65, 17.93], [0.82, 4.4, 18.22], [1.63, 7.02, 18.57], [0.82, 9.77, 18.86], [0.0, 6.0, 19.04], [4.09, 2.24, 19.21], [2.45, 8.69, 19.36], [3.27, 4.99, 19.5], [2.45, 1.23, 19.68], [4.09, 7.61, 19.86], [0.82, 0.21, 20.15], [1.63, 2.83, 20.5], [0.82, 5.58, 20.79], [0.0, 1.82, 20.97], [1.63, 8.2, 21.14], [2.45, 4.5, 21.29], [3.27, 0.8, 21.43], [4.91, 7.19, 21.61], [4.09, 3.42, 21.79], [3.27, 6.18, 22.08], [4.08, 8.79, 22.44], [0.8, 1.39, 22.73], [2.45, 7.76, 22.86], [1.65, 4.02, 23.09], [2.43, 0.32, 23.18], [0.81, 6.81, 23.44], [0.02, 3.01, 23.56], [1.64, 9.38, 23.68], [3.29, 1.95, 24.0], [4.11, 4.64, 24.37], [3.28, 7.39, 24.73], [2.48, 3.55, 24.8], [4.15, 9.92, 24.99], [0.0, 6.28, 25.21], [0.89, 2.56, 25.32], [2.45, 9.01, 25.3], [1.64, 5.21, 25.71], [0.82, 7.95, 26.09], [4.2, 0.36, 26.45], [3.43, 3.16, 26.47], [0.21, 9.69, 26.6], [4.02, 5.85, 26.96], [0.15, 2.12, 27.18], [2.61, 4.64, 27.26], [1.56, 0.79, 27.69], [1.17, 3.68, 27.9], [4.01, 2.14, 28.82], [0.82, 19.81, 7.93], [3.75, 17.94, 8.84], [0.82, 10.7, 9.18], [2.31, 16.96, 9.49], [4.73, 19.53, 9.53], [0.93, 15.69, 9.82], [4.74, 11.83, 10.15], [1.44, 18.43, 10.23], [3.12, 11.08, 10.44], [4.11, 13.61, 10.69], [3.29, 16.36, 11.05], [2.49, 12.54, 11.44], [4.0, 19.03, 11.44], [0.02, 15.29, 11.55], [0.77, 11.65, 11.79], [2.42, 18.06, 11.91], [1.64, 14.17, 12.05], [0.81, 16.94, 12.4], [1.61, 19.61, 12.79], [3.27, 12.18, 13.1], [4.87, 18.57, 13.16], [4.11, 14.77, 13.34], [0.01, 11.09, 13.59], [3.25, 17.55, 13.7], [2.45, 13.82, 13.88], [4.09, 20.17, 14.06], [0.82, 12.78, 14.36], [1.63, 15.39, 14.71], [0.82, 18.15, 15.0], [0.0, 14.38, 15.18], [4.09, 10.61, 15.36], [2.45, 17.07, 15.5], [3.27, 13.37, 15.64], [4.91, 19.75, 15.82], [4.09, 15.99, 16.0], [3.27, 18.74, 16.29], [1.63, 11.2, 16.64], [0.82, 13.96, 16.93], [0.0, 10.19, 17.11], [1.63, 16.58, 17.28], [2.45, 12.88, 17.43], [0.82, 19.33, 17.57], [4.91, 15.57, 17.75], [4.09, 11.8, 17.93], [3.27, 14.55, 18.22], [4.09, 17.17, 18.57], [3.27, 19.92, 18.86], [2.45, 16.16, 19.04], [1.63, 12.39, 19.21], [-0.0, 18.84, 19.36], [0.82, 15.14, 19.5], [4.91, 11.38, 19.68], [1.64, 17.76, 19.86], [3.27, 10.37, 20.15], [4.09, 12.98, 20.5], [3.27, 15.74, 20.79], [2.45, 11.97, 20.97], [4.09, 18.36, 21.14], [-0.0, 14.66, 21.29], [0.82, 10.96, 21.43], [2.45, 17.34, 21.61], [1.64, 13.58, 21.79], [0.82, 16.33, 22.08], [1.62, 18.93, 22.47], [3.27, 11.56, 22.74], [4.89, 17.9, 22.9], [4.11, 14.18, 23.1], [4.9, 10.48, 23.18], [3.24, 16.94, 23.51], [2.48, 13.17, 23.59], [4.06, 19.53, 23.73], [0.84, 12.11, 24.03], [1.63, 14.78, 24.46], [0.79, 17.56, 24.8], [0.04, 13.68, 24.86], [1.65, 20.13, 25.01], [2.42, 16.44, 25.29], [3.37, 12.7, 25.37], [4.84, 19.2, 25.37], [4.04, 15.35, 25.83], [3.2, 18.14, 26.15], [1.83, 10.46, 26.3], [1.01, 13.24, 26.7], [2.55, 19.94, 26.66], [1.51, 15.99, 27.02], [2.66, 12.13, 27.22], [0.1, 14.75, 27.36], [4.18, 10.87, 27.57], [3.58, 13.69, 28.07], [1.78, 11.52, 28.85], [1.3, 5.36, 52.55], [4.43, 18.66, 52.55], [2.0, 0.98, 52.28], [3.73, 2.73, 52.28], [0.41, 6.93, 51.06], [3.09, 19.63, 50.85], [2.64, 4.39, 50.85], [0.42, 1.86, 50.64], [2.01, 17.97, 49.43], [3.73, 6.05, 49.43], [1.28, 3.45, 49.15], [4.45, 0.27, 49.16], [1.98, 0.29, 46.43], [3.76, 3.39, 46.44], [1.27, 6.03, 46.21], [4.47, 17.97, 46.21], [2.88, 1.84, 44.91], [0.21, 4.37, 44.76], [0.63, 19.61, 44.75], [2.87, 6.92, 44.59], [1.28, 2.74, 43.29], [4.47, 0.95, 43.29], [1.99, 18.63, 43.07], [3.77, 5.36, 43.08], [1.32, 5.36, 40.37], [4.44, 18.62, 40.37], [2.02, 0.95, 40.16], [3.73, 2.74, 40.16], [0.42, 6.92, 38.86], [3.07, 19.6, 38.7], [2.67, 4.38, 38.69], [0.42, 1.84, 38.54], [2.01, 17.96, 37.23], [3.73, 6.03, 37.23], [1.31, 3.4, 37.02], [4.43, 0.28, 37.02], [2.04, 0.28, 34.42], [3.74, 3.51, 34.22], [1.29, 6.05, 33.8], [4.48, 17.94, 34.18], [2.86, 1.82, 32.85], [0.19, 4.34, 32.45], [0.65, 19.6, 32.78], [2.87, 6.91, 32.13], [1.28, 2.59, 31.14], [4.45, 0.84, 31.27], [1.98, 18.62, 31.06], [3.75, 5.27, 30.71], [1.3, 15.51, 52.55], [4.43, 8.5, 52.55], [2.0, 11.13, 52.28], [3.73, 12.88, 52.28], [0.41, 17.08, 51.06], [3.09, 9.48, 50.85], [2.64, 14.54, 50.85], [0.42, 12.01, 50.64], [2.01, 7.82, 49.43], [3.73, 16.2, 49.43], [1.28, 13.6, 49.15], [4.45, 10.42, 49.16], [1.98, 10.45, 46.43], [3.76, 13.54, 46.44], [1.27, 16.18, 46.21], [4.47, 7.81, 46.21], [2.88, 11.99, 44.91], [0.21, 14.53, 44.76], [0.63, 9.46, 44.75], [2.87, 17.07, 44.59], [1.28, 12.89, 43.29], [4.47, 11.1, 43.29], [1.99, 8.47, 43.07], [3.77, 15.52, 43.08], [1.32, 15.52, 40.37], [4.44, 8.47, 40.37], [2.02, 11.1, 40.16], [3.73, 12.89, 40.16], [0.42, 17.07, 38.86], [3.07, 9.45, 38.7], [2.67, 14.53, 38.69], [0.42, 11.99, 38.54], [2.01, 7.81, 37.23], [3.73, 16.18, 37.23], [1.31, 13.55, 37.02], [4.43, 10.44, 37.02], [2.02, 10.32, 34.17], [3.73, 13.51, 34.38], [1.29, 16.16, 34.17], [4.46, 7.79, 33.78], [2.92, 11.99, 32.78], [0.21, 14.52, 32.74], [0.67, 9.48, 32.41], [2.88, 17.07, 32.54], [1.31, 12.98, 31.21], [4.5, 11.22, 31.07], [2.02, 8.54, 30.68], [3.77, 15.5, 31.05]], "relaxed_positions_A": [[3.27, 9.66, 7.93], [1.3, 7.78, 8.84], [3.27, 0.54, 9.18], [4.77, 6.81, 9.49], [2.28, 9.38, 9.53], [3.38, 5.54, 9.82], [2.28, 1.68, 10.15], [3.89, 8.28, 10.23], [0.67, 0.93, 10.44], [1.66, 3.46, 10.69], [0.84, 6.21, 11.05], [0.04, 2.39, 11.44], [1.55, 8.88, 11.44], [2.47, 5.14, 11.55], [3.23, 1.49, 11.79], [4.87, 7.9, 11.91], [4.09, 4.01, 12.05], [3.26, 6.78, 12.4], [4.06, 9.46, 12.79], [0.82, 2.03, 13.1], [2.41, 8.42, 13.16], [1.65, 4.62, 13.34], [2.46, 0.94, 13.59], [0.79, 7.4, 13.7], [0.0, 3.66, 13.88], [1.64, 10.02, 14.06], [3.27, 2.62, 14.36], [4.09, 5.24, 14.71], [3.27, 7.99, 15.0], [2.45, 4.23, 15.18], [1.63, 0.46, 15.36], [0.0, 6.91, 15.5], [0.82, 3.21, 15.64], [2.45, 9.6, 15.82], [1.64, 5.83, 16.0], [0.82, 8.59, 16.29], [4.09, 1.05, 16.64], [3.27, 3.81, 16.93], [2.45, 0.04, 17.11], [4.09, 6.43, 17.28], [0.0, 2.73, 17.43], [3.27, 9.18, 17.57], [2.45, 5.41, 17.75], [1.64, 1.65, 17.93], [0.82, 4.4, 18.22], [1.63, 7.02, 18.57], [0.82, 9.77, 18.86], [0.0, 6.0, 19.04], [4.09, 2.24, 19.21], [2.45, 8.69, 19.36], [3.27, 4.99, 19.5], [2.45, 1.23, 19.68], [4.09, 7.61, 19.86], [0.82, 0.21, 20.15], [1.63, 2.83, 20.5], [0.82, 5.58, 20.79], [0.0, 1.82, 20.97], [1.63, 8.2, 21.14], [2.45, 4.5, 21.29], [3.27, 0.8, 21.43], [4.91, 7.19, 21.61], [4.09, 3.42, 21.79], [3.27, 6.18, 22.08], [4.09, 8.81, 22.42], [0.8, 1.39, 22.72], [2.46, 7.76, 22.88], [1.65, 4.02, 23.07], [2.43, 0.33, 23.2], [0.82, 6.81, 23.41], [0.02, 3.01, 23.59], [1.65, 9.39, 23.66], [3.28, 1.96, 23.99], [4.11, 4.65, 24.34], [3.29, 7.4, 24.69], [2.48, 3.57, 24.83], [4.16, 9.9, 24.99], [0.01, 6.28, 25.2], [0.88, 2.56, 25.3], [2.45, 9.01, 25.3], [1.65, 5.22, 25.69], [0.85, 7.95, 26.04], [4.17, 0.39, 26.37], [3.44, 3.21, 26.46], [0.23, 9.69, 26.64], [4.01, 5.9, 26.93], [0.13, 2.12, 27.18], [2.61, 4.67, 27.33], [1.54, 0.78, 27.65], [1.12, 3.7, 27.87], [3.93, 2.08, 28.76], [0.82, 19.81, 7.93], [3.75, 17.94, 8.84], [0.82, 10.7, 9.18], [2.31, 16.96, 9.49], [4.73, 19.53, 9.53], [0.93, 15.69, 9.82], [4.74, 11.83, 10.15], [1.44, 18.43, 10.23], [3.12, 11.08, 10.44], [4.11, 13.61, 10.69], [3.29, 16.36, 11.05], [2.49, 12.54, 11.44], [4.0, 19.03, 11.44], [0.02, 15.29, 11.55], [0.77, 11.65, 11.79], [2.42, 18.06, 11.91], [1.64, 14.17, 12.05], [0.81, 16.94, 12.4], [1.61, 19.61, 12.79], [3.27, 12.18, 13.1], [4.87, 18.57, 13.16], [4.11, 14.77, 13.34], [0.01, 11.09, 13.59], [3.25, 17.55, 13.7], [2.45, 13.82, 13.88], [4.09, 20.17, 14.06], [0.82, 12.78, 14.36], [1.63, 15.39, 14.71], [0.82, 18.15, 15.0], [0.0, 14.38, 15.18], [4.09, 10.61, 15.36], [2.45, 17.07, 15.5], [3.27, 13.37, 15.64], [4.91, 19.75, 15.82], [4.09, 15.99, 16.0], [3.27, 18.74, 16.29], [1.63, 11.2, 16.64], [0.82, 13.96, 16.93], [0.0, 10.19, 17.11], [1.63, 16.58, 17.28], [2.45, 12.88, 17.43], [0.82, 19.33, 17.57], [4.91, 15.57, 17.75], [4.09, 11.8, 17.93], [3.27, 14.55, 18.22], [4.09, 17.17, 18.57], [3.27, 19.92, 18.86], [2.45, 16.16, 19.04], [1.63, 12.39, 19.21], [0.0, 18.84, 19.36], [0.82, 15.14, 19.5], [4.91, 11.38, 19.68], [1.64, 17.76, 19.86], [3.27, 10.37, 20.15], [4.09, 12.98, 20.5], [3.27, 15.74, 20.79], [2.45, 11.97, 20.97], [4.09, 18.36, 21.14], [0.0, 14.66, 21.29], [0.82, 10.96, 21.43], [2.45, 17.34, 21.61], [1.64, 13.58, 21.79], [0.82, 16.33, 22.08], [1.62, 18.94, 22.44], [3.27, 11.56, 22.73], [4.9, 17.9, 22.93], [4.11, 14.19, 23.09], [4.9, 10.48, 23.2], [3.25, 16.95, 23.47], [2.49, 13.16, 23.61], [4.07, 19.54, 23.71], [0.84, 12.13, 24.01], [1.64, 14.79, 24.43], [0.81, 17.56, 24.76], [0.04, 13.69, 24.9], [1.65, 20.11, 25.01], [2.43, 16.44, 25.27], [3.35, 12.7, 25.33], [4.84, 19.2, 25.37], [4.05, 15.36, 25.8], [3.23, 18.14, 26.1], [1.81, 10.5, 26.23], [0.99, 13.29, 26.66], [2.56, 19.91, 26.69], [1.52, 16.03, 26.99], [2.63, 12.15, 27.2], [0.1, 14.78, 27.41], [4.18, 10.93, 27.5], [3.54, 13.73, 28.01], [1.74, 11.46, 28.77], [1.31, 5.33, 52.55], [4.44, 18.63, 52.55], [2.01, 0.96, 52.27], [3.74, 2.71, 52.27], [0.42, 6.91, 51.06], [3.1, 19.61, 50.85], [2.65, 4.37, 50.84], [0.42, 1.83, 50.63], [2.01, 17.95, 49.42], [3.73, 6.03, 49.42], [1.29, 3.42, 49.15], [4.46, 0.24, 49.15], [1.99, 0.27, 46.42], [3.77, 3.37, 46.43], [1.28, 6.0, 46.21], [4.47, 17.94, 46.21], [2.89, 1.82, 44.91], [0.22, 4.35, 44.75], [0.64, 19.59, 44.75], [2.88, 6.89, 44.58], [1.29, 2.71, 43.28], [4.48, 0.92, 43.28], [2.0, 18.6, 43.07], [3.77, 5.34, 43.07], [1.32, 5.34, 40.36], [4.45, 18.6, 40.36], [2.03, 0.93, 40.15], [3.74, 2.71, 40.15], [0.43, 6.89, 38.85], [3.08, 19.58, 38.69], [2.68, 4.36, 38.68], [0.43, 1.82, 38.53], [2.02, 17.94, 37.22], [3.74, 6.0, 37.22], [1.31, 3.37, 37.01], [4.44, 0.26, 37.02], [2.02, 0.27, 34.41], [3.75, 3.5, 34.22], [1.29, 6.05, 33.82], [4.47, 17.91, 34.17], [2.85, 1.82, 32.85], [0.2, 4.34, 32.46], [0.63, 19.59, 32.77], [2.87, 6.9, 32.15], [1.27, 2.58, 31.15], [4.44, 0.84, 31.28], [1.96, 18.64, 31.04], [3.77, 5.27, 30.72], [1.31, 15.49, 52.55], [4.44, 8.48, 52.55], [2.01, 11.11, 52.27], [3.74, 12.86, 52.27], [0.42, 17.06, 51.06], [3.1, 9.45, 50.85], [2.65, 14.52, 50.84], [0.42, 11.99, 50.63], [2.01, 7.79, 49.42], [3.73, 16.18, 49.42], [1.29, 13.58, 49.15], [4.46, 10.39, 49.15], [1.99, 10.42, 46.42], [3.77, 13.52, 46.43], [1.28, 16.15, 46.21], [4.47, 7.79, 46.21], [2.89, 11.97, 44.91], [0.22, 14.5, 44.75], [0.64, 9.43, 44.75], [2.88, 17.04, 44.58], [1.29, 12.86, 43.28], [4.48, 11.07, 43.28], [2.0, 8.45, 43.07], [3.77, 15.49, 43.07], [1.32, 15.49, 40.36], [4.45, 8.45, 40.36], [2.03, 11.08, 40.15], [3.74, 12.87, 40.15], [0.43, 17.04, 38.85], [3.08, 9.43, 38.69], [2.68, 14.51, 38.68], [0.43, 11.97, 38.53], [2.02, 7.79, 37.22], [3.74, 16.16, 37.22], [1.31, 13.52, 37.01], [4.44, 10.41, 37.02], [1.99, 10.32, 34.17], [3.74, 13.52, 34.35], [1.3, 16.16, 34.15], [4.45, 7.77, 33.8], [2.9, 11.98, 32.79], [0.23, 14.51, 32.71], [0.64, 9.46, 32.42], [2.89, 17.06, 32.51], [1.3, 12.96, 31.21], [4.48, 11.21, 31.09], [2.0, 8.53, 30.7], [3.78, 15.49, 31.01]], "largest_force_eV_per_A": 0.044}, "run_times": ["structure search with the learned potential PET-MAD and D3 (276 atoms): 557 s on 16 vCPUs (AMD EPYC).", "r²SCAN+rVV10 potentials and edges of a bulk crystal in our DFT code, 2 runs (9 to 24 atoms): 6 to 32 s each on 16 vCPUs (AMD EPYC, Intel Xeon).", "HSE06 band edges of a bulk crystal in our DFT code (9 atoms): 6 s on 16 vCPUs (AMD EPYC).", "HSE06 band edges of a bulk crystal in our DFT code (24 atoms): 33 s on 60 vCPUs (Intel Xeon).", "r²SCAN+rVV10 relaxation of a slab in our DFT code (276 atoms): 1,310 s on 60 vCPUs (AMD EPYC).", "r²SCAN+rVV10 single point of a slab in our DFT code (276 atoms): 549 s on 60 vCPUs (Intel Xeon).", "r²SCAN+rVV10 relaxation of a slab in our DFT code, 2 runs (96 to 180 atoms): 291 to 307 s each on 16 vCPUs (AMD EPYC, Intel Xeon).", "r²SCAN+rVV10 single point of a slab in our DFT code, 2 runs (96 to 180 atoms): 87 to 171 s each on 16 vCPUs (AMD EPYC, Intel Xeon)."]}